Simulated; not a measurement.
{"subject": "Segregation of Ca to the Σ3 (111)[1-10] symmetric tilt boundary of Mo (bcc)", "series": ["Guests at the Σ3 (111)[1-10] symmetric tilt boundary of Mo (bcc), in which the guest changes", "Ca at the grain boundaries of Mo (bcc), in which the boundary changes", "Ca at the Σ3 (111)[1-10] symmetric tilt boundary of bcc metals, in which the host changes"], "method": "Plane-wave PAW r²SCAN, at a cutoff of 450 eV, with no spin–orbit coupling, zero-point energy or entropy. The periodic cell has 120 sites and one guest for every 0.69 nm² of the boundary, 8.9 Å from its images. Its size is fixed, and its second boundary, whose atoms are held, is 13.9 Å away. The learned potential PET-MAD proposed forms at the boundary from 24 starts. r²SCAN relaxed 7 of those forms, mostly the likeliest to be lowest. The perfect crystal, in a cell of 128 sites, was searched likewise. The starts had the guest both on sites and in holes, and an atom that it replaces goes to the perfect crystal. The boundary has more symmetry than the whole cell, so some of the forms that were relaxed may be near copies. Only the lowest of any that match is listed. A guest beside a vacancy wasn't tried, and a large one may lie lower there. Relaxations ran to 0.015 eV/Å, looser than the program's default, on 6 k-points with a Gaussian smearing of 0.25 eV. Each energy is a single point on 30 k-points, at a smearing of 0.15 eV, with a search for lower electronic states, extrapolated to no smearing. In those the program solves a few k-points and interpolates to the rest, which isn't its default, and the search's trials take a coarser mesh. The other cells' meshes are about as dense. The other methods are such single points on r²SCAN's lowest structures, scaled to their own volume of Mo: PBEsol (300 eV, lengths × 0.9932) and RPBE (300 eV, lengths × 1.008). Neighbours are an element's atoms up to 1.25 times as far as its nearest. A segregation energy is a form's energy less that of the guest's lowest form in the perfect crystal, so a negative one means that the boundary binds it. Whether the guest would dissolve or precipitate isn't tested.", "known_errors": "In our tests on 14 cases in metals, twice the area moved the lowest segregation energy by 0.04 eV on average (6% of the mean size, and at most 0.20 eV), and the change in the work of separation by 0.05 eV on average (5% of the mean size, and at most 0.39 eV). Harder searches on other potentials found a form over 0.05 eV lower, in the bulk or at the boundary, in none of 40 random cases, and on the faces in 1 of 40.", "lab_check": "This sort missed its lab check, of segregation energies in metals. Differences between guests' enthalpies in one metal were off by 0.43 eV, or 139% of their measured size. The median of three of our higher-energy boundaries stood for a polycrystal. Ours is the lowest site's energy at 0 K, while a measurement is made hot, and averages over many sites.", "clean_boundary": {"method": "r²SCAN", "crystal": "bcc", "sigma": 3, "disorientation_deg": 60.0, "energy_J_m2": 2.026, "excess_volume_A": 0.26, "work_of_separation_J_m2": 4.41, "roomiest_hole_radius_A": 2.1, "roomiest_hole_radius_in_the_bulk_A": 1.76, "repeat_in_coincidence_cells": 1, "found_by": "A search of 2,861 trials on interatomic potentials, ranked by the learned PET-MAD, varied the grains' slide, the boundary's number of atoms and its repeat, at the crystal's composition. r²SCAN relaxed the lowest candidates, and this is the lowest of those that ended soundly, or the simplest that ties with it. Another form lies within 3% of its energy."}, "in_the_perfect_crystal": [{"form": "in place of Mo", "r²SCAN": {"site_without_the_guest": {"neighbours": "14 Mo at a mean 2.91 Å", "Voronoi_volume_A3": 15.6}, "guest_to_neighbours_A": {"Mo": [2.81, 2.81, 2.81, 2.81, 2.81, 2.81, 2.81, 2.81, 3.17, 3.17, 3.17, 3.17, 3.17, 3.17]}, "guest_Voronoi_volume_A3": 16.8, "largest_move_of_the_host_A": 0.08, "guest_Bader_charge_e": 1.05}}], "at_the_boundary": [{"form": "in place of Mo, on the plane (the roomiest site)", "r²SCAN": {"site_without_the_guest": {"neighbours": "14 Mo at a mean 3.00 Å", "Voronoi_volume_A3": 18.1}, "guest_to_neighbours_A": {"Mo": [2.89, 2.9, 2.94, 2.94, 2.95, 2.96, 3.02, 3.02, 3.19, 3.2, 3.25, 3.26, 3.32, 3.33]}, "guest_Voronoi_volume_A3": 19.8, "largest_move_of_the_host_A": 0.16, "guest_Bader_charge_e": 1.17, "segregation_energy_eV": -1.29}}, {"form": "in place of Mo, 1.9 Å from the plane", "r²SCAN": {"site_without_the_guest": {"neighbours": "13 Mo at a mean 2.94 Å", "Voronoi_volume_A3": 17.0}, "guest_off_that_site_A": 0.51, "guest_to_neighbours_A": {"Mo": [2.75, 2.76, 2.77, 2.98, 2.99, 3.02, 3.02, 3.03, 3.09, 3.29, 3.42]}, "guest_Voronoi_volume_A3": 19.1, "largest_move_of_the_host_A": 0.22, "guest_Bader_charge_e": 1.14, "segregation_energy_eV": -1.21}}, {"form": "in place of Mo, 2.9 Å from the plane", "r²SCAN": {"site_without_the_guest": {"neighbours": "14 Mo at a mean 2.90 Å", "Voronoi_volume_A3": 15.7}, "guest_to_neighbours_A": {"Mo": [2.82, 2.82, 2.82, 2.82, 2.83, 2.84, 2.85, 2.94, 3.06, 3.06, 3.06, 3.19, 3.2, 3.2]}, "guest_Voronoi_volume_A3": 17.0, "largest_move_of_the_host_A": 0.13, "guest_Bader_charge_e": 1.07, "segregation_energy_eV": 0.17}}, {"form": "in place of Mo, 3.8 Å from the plane", "r²SCAN": {"site_without_the_guest": {"neighbours": "14 Mo at a mean 2.90 Å", "Voronoi_volume_A3": 15.4}, "guest_to_neighbours_A": {"Mo": [2.68, 2.8, 2.8, 2.8, 2.8, 2.82, 2.82, 2.83, 3.15, 3.15, 3.16, 3.18, 3.2, 3.21]}, "guest_Voronoi_volume_A3": 16.6, "largest_move_of_the_host_A": 0.11, "guest_Bader_charge_e": 1.03, "segregation_energy_eV": 0.27}}, {"form": "in place of Mo, 1.2 Å from the plane (the tightest site)", "r²SCAN": {"site_without_the_guest": {"neighbours": "10 Mo at a mean 2.77 Å", "Voronoi_volume_A3": 15.4}, "guest_off_that_site_A": 0.58, "guest_to_neighbours_A": {"Mo": [2.43, 2.79, 2.79, 2.97, 3.01]}, "guest_Voronoi_volume_A3": 19.9, "largest_move_of_the_host_A": 0.94, "guest_Bader_charge_e": 1.05, "segregation_energy_eV": 0.36}}], "lowest_form": {"segregation_energy_eV": {"r²SCAN": -1.29, "PBEsol": -1.04, "RPBE": -1.19}, "agreement": "The methods agree on the sign. In r²SCAN, PBEsol and RPBE the boundary binds the guest. They span 0.25 eV, or 19% of the largest."}, "cohesion": {"method": "The cell is parted at the weakest cut that was found for the clean boundary (others may be as weak) by 13 Å of vacuum, with a dipole correction, and relaxed. The change in the work of separation is the guest's energy on the faces less that in its lowest form at the boundary (Rice and Wang's measure), so a positive one strengthens it and a negative one embrittles it. This is ideal brittle parting, with no plasticity, and it matters only as far as the guest gathers there. r²SCAN relaxed 3 of the potential's forms on the faces.", "lab_check": "This sort passed its lab check, of the sign of a guest's effect on cohesion in metals. Most of those measurements are loose, and the size of the change is unchecked.", "with_the_guest_in_its_lowest_form_on_or_just_under_either_face": {"form": "in place of Mo, 0.9 Å beyond the outermost plane of a face", "r²SCAN": {"site_without_the_guest": {"neighbours": "7 Mo at a mean 2.75 Å"}, "guest_off_that_site_A": 0.9, "guest_to_neighbours_A": {"Mo": [3.14, 3.15, 3.15, 3.27, 3.47, 3.47, 3.47]}, "largest_move_of_the_host_A": 0.12, "guest_Bader_charge_e": 1.32, "change_in_work_function_eV": -0.82, "segregation_energy_eV": -4.53}, "change_in_work_of_separation_eV_per_guest": {"r²SCAN": -3.25, "PBEsol": -3.31, "RPBE": -3.06}, "at_this_coverage": {"r²SCAN": {"J_m2": -0.76, "percent_of_the_clean_work": -17.2}}, "agreement": "The methods agree on the sign. In r²SCAN, PBEsol and RPBE it lowers the work of separation of the boundary. They span 0.25 eV, or 8% of the largest."}, "with_the_guest_left_where_that_cut_finds_it": "the same form"}, "structure": {"about": "The lowest form at the boundary, relaxed in r²SCAN, in Å, from the guest outwards. The boundary is normal to z.", "cell": [[8.912, 0.0, 0.0], [4.456, 7.718, 0.0], [0.0, 0.0, 27.811]], "atoms": "Ca 0.00 0.00 0.00; Mo -0.04 -2.59 -1.28; Mo -2.28 1.25 1.28; Mo 0.04 -0.10 2.93; Mo -0.05 0.10 -2.93; Mo 2.35 1.25 1.26; Mo 2.28 1.43 -1.25; Mo -2.35 1.42 -1.23; Mo 0.04 -2.76 1.23; Mo 0.04 2.49 1.99; Mo 2.20 -1.20 -1.99; Mo -2.28 -1.20 -1.98; Mo -2.19 -1.38 1.98; Mo 2.28 -1.38 1.97; Mo -0.04 2.68 -1.97; Mo -2.27 -3.83 0.01; Mo -4.46 -0.04 -0.01; Mo -0.04 -2.49 -3.83; Mo -2.20 1.20 3.83; Mo 2.28 1.20 3.83; Mo 2.19 1.39 -3.83; Mo -2.28 1.39 -3.82; Mo 0.04 -2.68 3.82; Mo 2.21 -3.75 -2.91; Mo -2.16 3.78 2.91; Mo -2.30 -3.74 -2.91; Mo 2.25 3.78 2.91; Mo -4.50 -2.48 -1.23; Mo -4.41 -0.13 2.91; Mo 4.41 0.08 -2.91; Mo -4.41 -2.66 1.22; Mo 0.05 2.47 4.72; Mo 2.18 -1.18 -4.72; Mo -2.28 -1.18 -4.72; Mo -2.18 -1.39 4.72; Mo 2.28 -1.39 4.72; Mo -0.05 2.68 -4.72; Mo 4.49 2.49 1.97; Mo 4.42 2.66 -1.97; Mo 0.05 -0.11 5.60; Mo -0.05 0.11 -5.60; Mo -4.50 -2.47 -3.82; Mo -4.41 -2.67 3.82; Mo 4.50 2.47 4.71; Mo -0.05 -2.46 -6.53; Mo -2.18 1.18 6.53; Mo 4.41 2.68 -4.71; Mo 2.28 1.18 6.53; Mo 2.18 1.40 -6.53; Mo -2.28 1.40 -6.53; Mo 0.05 -2.68 6.53; Mo 2.18 -3.75 -5.62; Mo -2.18 3.76 5.62; Mo -2.28 -3.75 -5.62; Mo 2.27 3.76 5.62; Mo -4.41 -0.11 5.62; Mo 4.41 0.11 -5.62; Mo -6.64 -3.83 0.00; Mo 0.05 2.45 7.43; Mo 2.17 -1.17 -7.43; Mo -2.27 -1.17 -7.43; Mo -2.17 -1.40 7.43; Mo 2.27 -1.40 7.43; Mo -0.05 2.68 -7.43; Mo -4.50 -2.46 -6.53; Mo -4.41 -2.68 6.53; Mo 0.05 -0.12 8.35; Mo -0.05 0.12 -8.35; Mo 4.51 2.46 7.43; Mo 4.41 2.69 -7.43; Mo -2.18 3.74 8.35; Mo 2.18 -3.74 -8.35; Mo 2.28 3.74 8.35; Mo -2.28 -3.74 -8.35; Mo -4.40 -0.12 8.35; Mo 4.40 0.12 -8.35; Mo -0.05 -2.45 -9.25; Mo -2.18 1.16 9.25; Mo 2.28 1.16 9.25; Mo 2.18 1.41 -9.25; Mo -2.28 1.41 -9.25; Mo 0.05 -2.70 9.25; Mo 0.05 2.46 10.13; Mo 2.18 -1.17 -10.13; Mo -2.28 -1.17 -10.13; Mo -2.18 -1.41 10.13; Mo 2.28 -1.41 10.13; Mo -0.05 2.69 -10.13; Mo -4.51 -2.45 -9.25; Mo -4.40 -2.70 9.24; Mo 0.06 -0.13 11.06; Mo -0.05 0.13 -11.06; Mo 4.51 2.45 10.13; Mo 4.41 2.69 -10.13; Mo -2.17 3.73 11.06; Mo 2.17 -3.73 -11.06; Mo 2.28 3.73 11.06; Mo -2.28 -3.73 -11.06; Mo -4.40 -0.13 11.06; Mo 4.40 0.13 -11.06; Mo -0.05 -2.45 -11.99; Mo -2.18 1.16 11.99; Mo 2.28 1.16 11.99; Mo 2.18 1.41 -11.99; Mo -2.28 1.41 -11.99; Mo 0.05 -2.70 11.99; Mo 0.06 2.44 12.69; Mo 2.17 -1.15 -12.70; Mo -2.28 -1.15 -12.70; Mo -2.17 -1.42 12.69; Mo 2.28 -1.42 12.69; Mo -0.05 2.71 -12.70; Mo -4.51 -2.45 -11.99; Mo -4.40 -2.70 11.99; Mo 4.51 2.44 12.69; Mo 4.40 2.71 -12.70; Mo 0.00 0.00 -13.91; Mo -2.23 -3.86 -13.91; Mo -4.45 0.00 -13.91; Mo -6.68 -3.86 -13.91"}, "run_times": ["relaxations with the learned potential PET-MAD, which propose the guest's sites, 3 runs (120 to 128 atoms): 69 to 87 s each on 16 vCPUs (AMD EPYC, Intel Xeon).", "r²SCAN relaxation, 14 runs (120 to 129 atoms): 177 to 1,431 s each on 8 vCPUs (AMD EPYC, AMD EPYC 9755, Intel Xeon).", "r²SCAN single point, with a search for lower electronic states, in the DFT code, 6 runs (120 to 128 atoms): 340 to 1,164 s each on 16 vCPUs (AMD EPYC, AMD EPYC 9755, Intel Xeon, Intel Xeon 6975P-C).", "PBEsol stresses of the perfect crystal, for its lattice, in the DFT code (1 atoms): 5 s on 16 vCPUs (AMD EPYC).", "PBEsol single point, with a search for lower electronic states, in the DFT code, 2 runs (128 atoms): 144 to 196 s each on 16 vCPUs (AMD EPYC).", "RPBE stresses of the perfect crystal, for its lattice, in the DFT code (1 atoms): 4 s on 16 vCPUs (AMD EPYC).", "RPBE single point, with a search for lower electronic states, in the DFT code, 2 runs (128 atoms): 100 to 283 s each on 16 vCPUs (AMD EPYC, Intel Xeon).", "r²SCAN single point, with a search for lower electronic states, in the DFT code, 2 runs (120 atoms): 47 to 62 s each on one H200.", "r²SCAN single point, with a search for lower electronic states, in the DFT code, 4 runs (120 atoms): 45 to 73 s each on one H100.", "PBEsol single point, with a search for lower electronic states, in the DFT code, 2 runs (120 atoms): 25 to 29 s each on one H100.", "PBEsol single point, with a search for lower electronic states, in the DFT code, 2 runs (120 atoms): 24 s each on one H200.", "RPBE single point, with a search for lower electronic states, in the DFT code, 3 runs (120 atoms): 22 to 36 s each on one H100.", "RPBE single point, with a search for lower electronic states, in the DFT code (120 atoms): 23 s on one H200.", "r²SCAN relaxation, in which at least one calculation stopped for want of memory, 6 runs: 527 to 1,664 s each on 8 vCPUs (AMD EPYC, AMD EPYC 9755, Intel Xeon).", "r²SCAN relaxation (120 atoms): 19 s on one H200.", "r²SCAN relaxation, 5 runs (120 to 121 atoms): 21 to 27 s each on one H100."]}